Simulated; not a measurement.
{"series": "Pairs of Zn on a site of Ga with a defect on a site of Ga in crystalline InGaZnO4 with Ga and Zn ordered, at the charge +1", "what_changes": "the partner", "about": "These values are gathered from the members' own records, and the series may have further members that aren't given here. A pair of members is compared in the methods that have both. The methods disagree on it if two put it in opposite orders, each by more than any stated margin, and it's otherwise too close to tell if one is within that margin. Signs are counted likewise. A percentage is null where the mean size is within the margin. Agreement between methods doesn't show that they're right.", "quantities": [{"quantity": "the relaxation volume with the Fermi level tied to the conduction band's edge, in Å³", "methods_and_checks": ["Plane-wave PAW DFT, from supercells' stresses, with each method on its own lattice. Against measurements, and as a share of their mean size, HSE06 missed the volumes of 12 dopants in Si, Ge, GaAs and diamond by 20% on average, the pressure shifts of 16 levels in Si, Ge, GaAs and InP by 19%, and the traceless dipoles of 6 defects in Si and diamond by 26%, with every clear sign right. Most of those levels' shifts are largely the band's own. No other host was checked, and so no oxide or nitride."], "members": [{"member": "Si on a site of Ga", "HSE06": 7.4, "DD-r²SCAN": 7.2, "HSEsol": 5.7}, {"member": "Sn on a site of Ga", "HSE06": 17.4, "DD-r²SCAN": 17.1, "HSEsol": 15.8}, {"member": "Zn on a site of Ga"}]}]}